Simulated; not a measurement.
{"series": "Local modes of Fe_Ga–H_i in β-Ga₂O₃, by charge", "what_changes": "the charge", "about": "These values are gathered from the members' own records, and the series may have further members that aren't given here. A pair of members is compared in the methods that have both. The methods disagree on it if two put it in opposite orders, each by more than any stated margin, and it's otherwise too close to tell if one is within that margin. Signs are counted likewise. A percentage is null where the mean size is within the margin. Agreement between methods doesn't show that they're right.", "quantities": [{"quantity": "the harmonic wavenumber of the highest local vibrational mode of the defect's light atoms and their neighbours, in cm⁻¹", "methods_and_checks": ["Plane-wave PAW DFT in VASP, by finite displacements, in cells of 64 to 224 sites. Each method relaxes the defect itself, on one fixed lattice. A mode counts as local only outside the host's phonon bands, so a defect with none may still vibrate faster than one whose mode lies in a gap between them. Another method's value is for the mode that is highest in r²SCAN, though it may not be that method's own highest. It's r²SCAN's value times their ratio, which may be from a smaller cell or fewer k-points. A small v is a vacancy. For modes of H, r²SCAN passed a check against 43 measured lines, mostly stretches, in Si, Ge, III–V and II–VI compounds and oxides. Taking the anharmonic fundamental where one is given, it was 3.3% off on average and 12% at worst, and its changes between defects in one host were 15% off, with the right sign in all 61 that were over 3%. Ten of those stretches have only a harmonic value, which was 5% too high on average. With the same anharmonic shifts, HSE06 was about 4% off (mostly too high), PBEsol 6% (mostly too low) and RPBE 3%."], "members": [{"member": "0", "note": "In r²SCAN it lies 298% above the host's phonon bands. The light atom with the largest share is H (94%), which is nearest to O at 0.99 Å. A small gap between its levels may soften it.", "r²SCAN": 3218.0, "HSE06": 3341.0, "PBEsol": 2859.0, "RPBE": 2996.0}, {"member": "+1", "note": "In r²SCAN it lies 161% above the host's phonon bands. The light atom with the largest share is H (91%), which is nearest to O at 1.06 Å.", "r²SCAN": 2113.0, "HSE06": 2172.0, "PBEsol": 1580.0, "RPBE": 2080.0}], "agreement": {"margin": 10.0, "all methods": {"on_each_member's_sign": {"agree": 2, "disagree": 0}, "on_each_pair's_order": {"agree": 1, "disagree": 0}}, "HSE06 against r²SCAN": {"on_each_member's_sign": {"agree": 2, "disagree": 0}, "on_each_pair's_order": {"agree": 1, "disagree": 0}, "mean_difference": 91.0, "mean_absolute_difference_as_percent_of_the_mean_size": 3.4, "mean_absolute_difference_in_changes_between_members_as_percent_of_their_mean_size": 5.8}, "PBEsol against r²SCAN": {"on_each_member's_sign": {"agree": 2, "disagree": 0}, "on_each_pair's_order": {"agree": 1, "disagree": 0}, "mean_difference": -446.0, "mean_absolute_difference_as_percent_of_the_mean_size": 16.7, "mean_absolute_difference_in_changes_between_members_as_percent_of_their_mean_size": 15.7}, "RPBE against r²SCAN": {"on_each_member's_sign": {"agree": 2, "disagree": 0}, "on_each_pair's_order": {"agree": 1, "disagree": 0}, "mean_difference": -128.0, "mean_absolute_difference_as_percent_of_the_mean_size": 4.8, "mean_absolute_difference_in_changes_between_members_as_percent_of_their_mean_size": 17.1}}}]}